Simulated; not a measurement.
{"formula": "K2SiO3", "space_group": "Cmce", "property": "effective masses", "method": {"name": "r²SCAN without spin–orbit coupling or phonons, as the bare bands' conductivity masses, averaged over each edge's carriers at 300 K", "program": "The DFT code and BoltzTraP2 26.3.1", "known_error": "We have no test on bands as narrow as its holes', whose masses depend strongly on the functional, and whose real carriers often hop as small polarons, while in our tests the electrons' masses of 12 semiconductors were 8% off HSE06's."}, "notes": ["A carrier's mass is the harmonic mean over directions.", "The distance to the next band is the least at one k-point, among the states within 0.1 eV of the edge.", "The remaining notes are on the crystal's structure and ground state.", "The gap in r²SCAN is typically 20 to 30% too narrow, by our tests."], "values": {"electron_mass_mₑ": 0.47, "electron_masses_by_direction_mₑ": {"along b": 0.45, "along c": 0.48, "along a": 0.49}, "electron_density_of_states_mass_mₑ": 0.47, "effective_density_of_conduction_states_at_300_K_per_cm3": 8.1e+18, "conduction_bottom_at": "Γ", "distance_to_the_next_conduction_band_eV": 0.95, "hole_mass_mₑ": 14, "hole_masses_by_direction_mₑ": {"along a": 5.8, "along b": 38, "along c": 49}, "hole_density_of_states_mass_mₑ": 15, "effective_density_of_valence_states_at_300_K_per_cm3": 1.5e+21, "valence_top_at": "Γ", "distance_to_the_next_valence_band_eV": 0.0}, "structure": {"cell": {"a": 5.34, "b": 11.352, "c": 12.41}, "sites": [["K", "8f", 0, 0.0553, 0.1351], ["K", "8f", 0, 0.1311, 0.5709], ["Si", "8f", 0, 0.2404, 0.3277], ["O", "8e", 0.25, 0.2719, 0.25], ["O", "8f", 0, 0.1023, 0.3549], ["O", "8f", 0, 0.1705, 0.9276]], "relaxed_in": "r²SCAN", "starting_structure": "a guess, made by putting other elements into another crystal's structure, and relaxing or resizing it with learned potentials"}, "ground_state": {"method": "r²SCAN", "program": "dft", "energy_above_hull_meV_per_atom": 0, "magnetic_order": "none"}, "run_times": {"this_property": ["r²SCAN single point with band energies, 5 runs (24 atoms, 24 k-points): from 7 s (bands at 40 k-points) to 2.0 min (bands at 320 k-points) on 16 vCPUs (Intel Xeon), summing to 4.2 min.", "r²SCAN single point with band energies, 2 runs (24 atoms, 24 k-points): 11 s (bands at 1 k-point) and 16 s (bands at 14 k-points) on 4 vCPUs (Intel Xeon).", "BoltzTraP2, band interpolation and Boltzmann transport (24 atoms, 10 bands, 396 irreducible k-points): 20 s on 4 vCPUs (AMD EPYC).", "Together these used 70 vCPU-minutes."]}}